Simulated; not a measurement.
{"property": "how strain changes a point defect's energies", "host": "bixbyite In2O3", "formula": "In2O3", "defect": "As on a site of In", "symbol": "As_In", "method": "Plane-wave PAW DFT, in a supercell of 160 sites with one k-point away from Γ, Gaussian smearing of 0.01 eV and no symmetry, at 0 K and without vibrations, dispersion or spin–orbit coupling. Each charge starts from its own lowest site, structure and spin, which a search of many sites, rebonded shapes and random moves had found in r²SCAN and HSE06, without strain. HSE06 relaxed the atoms to 0.005 eV/Å without strain, and to 0.01 at each strain of the series. DD-r²SCAN and r²SCAN each moved the atoms again, without strain. Each method has its own lattice and elastic constants, and its cutoff's middle is 510 eV in HSE06, 570 eV in DD-r²SCAN and 570 eV in r²SCAN. DD-r²SCAN is a dielectric-dependent global hybrid on r²SCAN, whose 23.2% of exact exchange is the inverse of r²SCAN's optical permittivity. Each relaxed cell was searched for lower electronic states. A strained one starts from the unstrained structure and magnetic order, so another form may come lower under strain. Dipoles come from the stress less the perfect supercell's, averaged over the defect's own symmetry. Charged formation energies have Kumagai and Oba's correction, with r²SCAN's static permittivity and its slope in the strain. Their dipoles take the band edge's own slope, in place of the program's estimated offset.", "known_error": "Against measurements, and as a share of their mean size, HSE06 missed the volumes of 12 dopants in Si, Ge, GaAs and diamond by 20% on average, the pressure shifts of 16 levels in Si, Ge, GaAs and InP by 19%, and the traceless dipoles of 6 defects in Si and diamond by 26%, with every clear sign right. Most of those levels' shifts are largely the band's own. No other host was checked, and so no oxide or nitride.", "definitions": "Strain and stress are positive in tension. The conventional cell's a lies along x and its b in the plane of x and y, and tensors are listed as xx, yy, zz, yz, xz and xy. The elastic dipole is minus the formation energy's slope in the strain, with the atoms' chemical potentials fixed. The relaxation volume is that energy's slope in the pressure, where 1 Å³ is 6.24 meV/GPa. It's the crystal's change of volume at a fixed number of sites. An atom's listed neighbours are only its nearest, and may leave out bonds that are over about a tenth longer. A charged defect's values depend on where its electrons go, and have the Fermi level tied to the valence band's top unless they name the conduction band. Where a strain splits either edge, dipoles and slopes take its mean, while the series takes the highest valence state and the lowest conduction one. Under biaxial strain the crystal is a film on the named plane with a free face, and under uniaxial stress a bar along the named direction with free sides, both by linear elasticity. Slopes are for the printed orientation under each equivalent plane or direction. The series takes at each sign the one that lowers the energy most, as if the defect could turn. The values hold only for the printed form and its copies under the host's symmetry. Any form on an unlike site or along an unlike bond wasn't strained, though it can lie close in energy and have slopes of the other sign.", "notes": [], "host_crystal": {"space_group": "Ia-3", "a_b_c_Å": {"HSE06": [10.139, 10.139, 10.139], "DD-r²SCAN": [10.079, 10.079, 10.079], "r²SCAN": [10.157, 10.157, 10.157]}, "volume_per_atom_Å3": {"HSE06": 13.03, "DD-r²SCAN": 12.8, "r²SCAN": 13.1}, "bulk_modulus_GPa": {"HSE06": 171, "DD-r²SCAN": 186, "r²SCAN": 169}, "elastic_constants_in_HSE06_GPa": {"C11": 260, "C12": 127, "C44": 67}, "band_gap_eV": {"HSE06": 2.64, "DD-r²SCAN": 3.67, "r²SCAN": 1.67}, "gap_under_pressure_meV_per_GPa": {"HSE06": 37.1, "DD-r²SCAN": 35.6, "r²SCAN": 33.7}, "dipole_to_add_per_unit_charge_for_the_conduction_band_in_HSE06_eV": [6.3, 6.3, 6.3, 0.0, 0.0, 0.0]}, "states": [{"charge": 2, "net_spin_μB": 0, "structure_in_HSE06": {"point_group_within_0.1_Å": "-3", "in_words": "One As has 6 O at 1.88 Å, and lies on a site of In, which in the perfect crystal has 6 neighbours at a mean 2.18 Å. The host's other largest moves are O by 0.33 Å, O by 0.33 Å, O by 0.33 Å and O by 0.33 Å.", "nearest_atoms_Å": ["As 0.00 0.00 0.00", "O 1.22 1.22 -0.73", "O -1.22 -1.22 0.73", "O 1.22 -0.73 1.22", "O -1.22 0.73 -1.22", "O -0.73 1.22 1.22", "O 0.73 -1.22 -1.22"]}, "Bader_charges_and_volumes_in_HSE06": "As +2.85 e and 6.3 Å³; the perfect host's In +1.97 e and 12.1 Å³; the perfect host's O -1.32 e and 13.6 Å³", "elastic_dipole_eV": {"HSE06": [-9.5, -9.5, -9.5, 2.4, 2.4, 2.4], "DD-r²SCAN": [-10.6, -10.6, -10.6, 2.3, 2.3, 2.3], "r²SCAN": [-8.9, -8.9, -8.9, 2.2, 2.2, 2.2]}, "relaxation_volume_Å3": {"HSE06": -8.9, "DD-r²SCAN": -9.1, "r²SCAN": -8.4}, "relaxation_volume_with_the_Fermi_level_at_the_conduction_band_Å3": {"HSE06": 3.0, "DD-r²SCAN": 2.3, "r²SCAN": 2.4}, "slopes_of_the_formation_energy": {"meV_per_%_of_biaxial_strain": {"(0 0 1), (0 1 0), (1 0 0)": {"HSE06": 97, "DD-r²SCAN": 105, "r²SCAN": 89}}, "meV_per_%_of_strain_under_uniaxial_stress": {"[1 1 0], [1 0 1], [0 1 1]": {"HSE06": 0, "DD-r²SCAN": 5, "r²SCAN": 1}, "[1 -1 0], [1 0 -1], [0 1 -1]": {"HSE06": 65, "DD-r²SCAN": 67, "r²SCAN": 59}}}}], "agreement_of_the_methods": "Each of the defect's volumes and slopes has 3 methods. Of the 4 that aren't close to zero, they agree on every sign, and their range is a median 14% of the largest size.", "series_in_HSE06": {"hydrostatic_pressure": {"volume_change_%": [-1.5, 0.0, 1.5], "pressure_GPa": [2.66, 0.0, -2.47], "band_gap_eV": [2.734, 2.637, 2.543], "charge_+2": {"change_in_formation_energy_meV": [-145, 0, 134], "the_same_at_the_conduction_band_meV": [48, 0, -55], "mean_distance_from_As_to_its_6_nearest_O_Å": [1.87, 1.877, 1.884]}}, "biaxial_strain_on_(0 0 1)_unless_another_is_named": {"strain_%": [-2.0, -1.0, 0.0, 1.0, 2.0], "stress_GPa": [-5.54, -2.7, 0.0, 2.56, 4.99], "volume_change_per_unit_strain": 1.02, "band_gap_eV": [2.72, 2.685, 2.637, 2.558, 2.467], "rise_of_the_valence_top_beyond_its_mean_slope_meV": [38, 15, 0, 13, 33], "charge_+2": {"change_in_formation_energy_meV": [-129, -68, 0, 117, 236], "the_same_at_the_conduction_band_meV": [36, 27, 0, -42, -105], "mean_distance_from_As_to_its_6_nearest_O_Å": [1.868, 1.872, 1.877, 1.882, 1.886]}}, "uniaxial_stress_along_[1 1 0]_unless_another_is_named": {"strain_%": [-1.0, 0.0, 1.0], "stress_GPa": [-1.81, 0.0, 1.74], "volume_change_per_unit_strain": 0.35, "band_gap_eV": [2.654, 2.637, 2.612], "rise_of_the_valence_top_beyond_its_mean_slope_meV": [5, 0, 3], "charge_+2": {"direction": ["[1 -1 0]", null, "[1 1 0]"], "change_in_formation_energy_meV": [-54, 0, 4], "the_same_at_the_conduction_band_meV": [-21, 0, -47], "mean_distance_from_As_to_its_6_nearest_O_Å": [1.875, 1.877, 1.878]}}}, "run_times": ["HSE06 relaxation and search for lower states of the perfect supercell, in the DFT code (160 atoms): 33 s on one H200.", "HSE06 relaxation and search for lower states, in the DFT code (160 atoms): 36 s on one H200.", "HSE06 relaxations and searches for lower states under strain of the perfect supercell, in the DFT code (160 atoms): 53 s on one H100.", "HSE06 relaxations and searches for lower states under strain of the perfect supercell, in the DFT code, 3 runs (160 atoms): 62 to 116 s each on one H200.", "HSE06 relaxations and searches for lower states under strain, in the DFT code (160 atoms): 209 s on one H100.", "DD-r²SCAN relaxation and search for lower states of the perfect supercell, in the DFT code (160 atoms): 50 s on one H100.", "DD-r²SCAN relaxation and search for lower states, in the DFT code (160 atoms): 51 s on one H200.", "r²SCAN relaxation and search for lower states of the perfect supercell, in the DFT code (160 atoms): 91 s on 16 vCPUs (AMD EPYC).", "r²SCAN relaxation and search for lower states, in the DFT code (160 atoms): 137 s on 16 vCPUs (AMD EPYC)."]}